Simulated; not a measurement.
{"reaction": "TiCpCl3 + Zn(C2H5)2 → Ti(C2H5)CpCl2 + Zn(C2H5)Cl", "what": "Exchange of ligands in the gas: Cl on Ti changes places with C2H5 on the Zn of Zn(C2H5)2.", "abbreviations": {"Cp": "cyclopentadienyl, C5H5"}, "about": "One reaction of two uncharged molecules in the gas. The first is a precursor for atomic layer or chemical vapour deposition, a fragment of one or the product of its earlier exchanges, and the other a co-reactant, etchant, by-product or radical that it may meet. Such reactions run where doses overlap, and are only analogues of those on a surface. The reaction was listed by rule, so the same pair may react faster in another way, and its molecules may never have been made. Each is taken as a monomer, though some, such as BH3 and many of Al's, dimerise. Formulas show which atoms are joined, and no multiple bonds.", "method": {"program": "PySCF 2.15.1, in Gaussian basis sets with density fitting. Elements beyond Kr have scalar-relativistic core potentials, and lighter ones no relativity.", "search": "The learned potential OrbMol-v2 searched each molecule's shapes, conformers and spins. It sought the path from random guesses with the bonds half made, and by drawing the free molecules together, and followed each saddle down on both sides. Isomers of one complex are taken to interconvert freely.", "structures": "The lowest few forms of each molecule and the lowest path's saddles were relaxed in ωB97X-D3(BJ), in def2-TZVP with def2-SVP on C and H. So were that path's intermediates, and the reactants' complex and the deepest one where the potential binds them by over 34 kJ/mol, in one whole spin. That functional also gave the harmonic vibrations (by finite differences), the dipoles, the Mayer bond orders and the Hirshfeld charges, whose free atoms are spherical, spin-restricted Hartree–Fock ones.", "energies": "Single points on those structures in def2-TZVPD, with no counterpoise correction. ωB97M-V is the main method, and each molecule has the spin that is lowest in it. Open shells are unrestricted, and so is a singlet saddle, pair's complex or molecule with a partly filled d shell, where ωB97X-D3(BJ) finds that lower. Those states were tested for stability only in that functional, from which the others start. The d⁰ molecules of Cr, Ru and Os were tested too, unless a doubt says otherwise, but are taken as open shells only where all four functionals prefer that by 8 kJ/mol or more, since exact exchange favours it. Other singlet molecules are restricted and untested. r²SCAN has no exact exchange, and usually puts barriers too low. Spin–orbit coupling is left out, but for the levels of free O, OH and halogen atoms, which are from separate first-order PBE0 runs in our DFT code.", "CCSD(T)": "On restricted Hartree–Fock orbitals with a frozen core, in def2-TZVPP, plus MP2's change on going to def2-QZVPP. It isn't extrapolated to a complete basis. Transition metals' outer s and p shells, and the d shells of Ga to Br and In to I, are correlated in these valence bases with no counterpoise correction, which overbinds their saddles and complexes (by up to 26 kJ/mol, or 39%, in a few tests in MP2).", "thermal_terms": "Ideal gases at 1 bar, of rigid rotors with unscaled harmonic vibrations, each in one conformer. The entropy of modes under about 100 cm⁻¹ is damped by Grimme's formula. All the methods share these terms."}, "known_errors": ["Against measurements on small molecules, ωB97M-V missed three of our five marks. Its reaction enthalpies are off by 7 kJ/mol on average (8%) in 27 cases with no transition metal, which passed, and by 20 (24%) in 14 with one, which missed. Its 16 rates of abstraction are off threefold on average, which passed. Its 12 other rates are off twentyfold, and their changes between like cases by 106%, which missed. The worst are its only two of transition metals: Ti(NMe2)4 with NH3 is ten million times too slow, for no known reason, and Fe(CO)4 with H2, which changes spin, 20,000 times too fast. Its 20 activation energies are off by 7 kJ/mol (42%), which missed. In that order CCSD(T), which lacks that Ti case, is off by 6%, 16%, elevenfold, eightfold and 21%. Four more cases have no calculated rate. Nearly all the rates are of silanes and germanes, and none is of Mo, W, Ru, Rh or Ir, nor of an exchange between centres, a silylation, an addition to an oxo or a transfer of O.", "In 47 random cases with a rate, most of them small, a separate search from other random starts gave one over ten times higher in 1 (2%), by 300,000 times, and over ten times lower in 2.", "DFT refines only the potential's lowest saddle for a stage, unless that fails. "], "molecules": {"TiCpCl3": {"spin": "singlet", "reacting_bonds": ["Ti–Cl 2.21 Å, order 1.14"], "dipole_D": 4.82, "symmetry_number": 1}, "Zn(C2H5)2": {"spin": "singlet", "reacting_bonds": ["Zn–C 1.96 Å, order 0.97"], "charges_e": ["Zn +0.48"], "dipole_D": 0.13, "symmetry_number": 2}, "Ti(C2H5)CpCl2": {"spin": "singlet", "reacting_bonds": ["Ti–C 2.06 Å, order 1.12"], "dipole_D": 3.88, "symmetry_number": 1}, "Zn(C2H5)Cl": {"spin": "singlet", "reacting_bonds": ["Zn–Cl 2.11 Å, order 1.02"], "charges_e": ["Zn +0.50"], "dipole_D": 2.61, "symmetry_number": 1}}, "reaction_enthalpy_at_298_K_kJ_mol": {"ωB97M-V": -17.7, "PW6B95-D3(BJ)": -11.8, "PBE0-D3(BJ)": -9.8, "r²SCAN-D4": -3.9, "CCSD(T)": -9.8, "range": "13.8 kJ/mol, 130% of their mean size", "signs": "agree"}, "of_which_zero_point_kJ_mol": 1.1, "reaction_entropy_at_298_K_J_mol_K": -20.6, "ωB97M-V_reaction_free_energy_at_1_bar_kJ_mol": {"100 °C": -10.2, "200 °C": -8.6, "300 °C": -7.0, "400 °C": -5.5}, "paths": [{"whole_spin": "singlet", "tries": 256, "path": "The lowest found, which DFT didn't confirm whole, so it has no rate. A lower one may exist.", "stages": [{"no_saddle_in_DFT": "The potential has one between the reactants' complex and the products' complex. DFT converged no saddle from it.", "electronic_energy_of_the_potentials_saddle_over_the_free_reactants_kJ_mol": {"ωB97M-V": 25.7, "PW6B95-D3(BJ)": 11.6, "PBE0-D3(BJ)": 25.5, "r²SCAN-D4": 26.8, "range": "15.2 kJ/mol, 68% of their mean size", "signs": "agree"}}], "lowest_complexes_found": [{"what": "the products' complex", "enthalpy_over_the_free_reactants_at_298_K_kJ_mol": {"ωB97M-V": -62.9, "PW6B95-D3(BJ)": -58.6, "PBE0-D3(BJ)": -52.7, "r²SCAN-D4": -44.9, "range": "18.0 kJ/mol, 33% of their mean size", "signs": "agree"}, "entropy_at_298_K_J_mol_K": -196.6, "parting": ["Ti–Cl 3.80 Å, order 0.06", "Zn–C 4.83 Å, order 0.00"], "forming": ["Ti–C 2.05 Å, order 1.19", "Zn–Cl 2.17 Å, order 0.89"], "other_bonds_between_the_two": ["Cl–Zn 2.78 Å, order 0.15", "Cl–Zn 2.80 Å, order 0.14"], "charge_on_the_first_reactants_atoms_e": -0.11}, {"what": "the reactants' complex", "enthalpy_over_the_free_reactants_at_298_K_kJ_mol": {"ωB97M-V": -30.3, "PW6B95-D3(BJ)": -32.6, "PBE0-D3(BJ)": -28.0, "r²SCAN-D4": -27.0, "range": "5.6 kJ/mol, 19% of their mean size", "signs": "agree"}, "entropy_at_298_K_J_mol_K": -198.1, "parting": ["Ti–Cl 2.22 Å, order 1.07", "Zn–C 1.97 Å, order 0.95"], "forming": ["Ti–C 4.11 Å, order 0.00", "Zn–Cl 2.93 Å, order 0.08"], "charge_on_the_first_reactants_atoms_e": 0.16}]}], "run_times": ["search over shapes, conformers and spins, with the learned potential OrbMol-v2, 4 runs (9 to 20 atoms): 19 to 97 s each on 4 vCPUs (AMD EPYC).", "ωB97X-D3(BJ) relaxations and vibrations, and single points in four functionals, in PySCF, 3 runs (14 to 20 atoms): 303 to 2,470 s each on 8 vCPUs (AMD EPYC).", "ωB97X-D3(BJ) relaxations and vibrations, and single points in four functionals, in PySCF (9 atoms): 205 s on 4 vCPUs (AMD EPYC).", "search for a reaction's path, with the learned potential OrbMol-v2, 2 runs (29 atoms): 1,216 to 1,545 s each on 16 vCPUs (Intel Xeon).", "ωB97X-D3(BJ) saddle search and vibrations, and single points in four functionals, in PySCF (29 atoms): 45,110 s on 16 vCPUs (Intel Xeon).", "ωB97X-D3(BJ) relaxation of a complex, its vibrations, and single points in four functionals, in PySCF, 2 runs (29 atoms): 6,284 to 6,498 s each on 16 vCPUs (AMD EPYC).", "CCSD(T) in a triple-zeta basis, and MP2 in that and a quadruple-zeta one, in PySCF, 2 runs (14 to 20 atoms): 2,905 to 9,908 s each on 32 vCPUs (AMD EPYC).", "CCSD(T) in a triple-zeta basis, and MP2 in that and a quadruple-zeta one, in PySCF (15 atoms): 1,568 s on 16 vCPUs (AMD EPYC).", "CCSD(T) in a triple-zeta basis, and MP2 in that and a quadruple-zeta one, in PySCF (9 atoms): 350 s on 8 vCPUs (AMD EPYC)."]}